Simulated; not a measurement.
{"material": "P4mm BaTiO₃(100) on P4/nmm BaHBr(001)", "family": "junctions of semiconductors and insulators", "design": {"substrate": "BaHBr", "film": "BaTiO3", "fit": 1}, "method": "One abrupt interface between two stoichiometric slabs in vacuum, at 0 K, with the film strained to the substrate. Indices are on the axes of each space group's standard setting. Each crystal was relaxed beforehand in r²SCAN+rVV10 in VASP. The learned potential PET-MAD ranked its faces and endings, and with D3 chose the arrangement, and but for magnetic metals and some other magnets set the film's thinning and inner displacements and each slab's far face, which DFT holds as they are. r²SCAN+rVV10 in our DFT code (PAW, 480 eV, dipole correction) relaxed up to 6 Å on each side of the interface, and the same atoms of each slab alone, for up to three pairs of endings. The values are those of the pair with the highest work of separation less the cost of its two cuts, which is the potential's less what the bare slabs gain in DFT. Band edges are those of the unstrained bulk crystals in HSE06, plus any spin–orbit shift from r²SCAN in VASP, lined up by the atoms' potentials in each slab's middle, and followed to the interface along any field there.", "check_against_measurements": {"summary": "The valence offsets were compared with published measurements on 103 pairs, whatever face was measured, and the conduction offsets on 40, many of them derived from measured gaps. They were 0.91 and 0.93 eV off (root mean square). Half of the valence offsets were within 0.38 eV, but 19 missed by over 1 eV, and the worst by 3.9 eV. Sorted afterwards, those with a face that is said to be made neutral by a partly filled plane, or with a warning of a field, did no better than predicting no change, and those with a gap of over 6 eV were about 1.2 eV off. The work and the dipole are unchecked. About a fifth of the library was added after this comparison: most of its magnets, ordered alloys and semimetals, every crystal of over 24 atoms, and those with Pr, Nd or a noble gas.", "properties": {"valence offset": {"bar": "missed, with a mean error in a change of 0.92 eV, against a bar of 0.35 and 1.76 for predicting no change", "least_change_taken_as_resolved": "0.95 eV"}, "conduction offset": {"bar": "missed, with a mean error in a change of 0.70 eV, against a bar of 0.35 and 1.42 for predicting no change", "least_change_taken_as_resolved": "0.95 eV"}}}, "warnings": ["Nothing tests how far the two crystals would react in time, or whether this interface could be grown. Other faces, endings or oxygen contents can give very different values."], "substrate": {"formula": "BaHBr", "space_group": "P4/nmm", "lattice_lengths_A": [4.518, 4.518, 7.338], "face": "(001)", "cells_in_the_ending": 1, "outer_planes_before_relaxing": "Br, Ba at 1.1 Å, H₂ at 2.5 Å", "on_the_relaxed_bare_face": "each element's outermost atom lies at a depth of 0.0 Å for Br, 1.2 Å for Ba and 2.6 Å for H", "hse06_gap_eV": 4.08, "r2scan_rvv10_gap_without_spin_orbit_coupling_eV": 3.44, "spin_orbit_coupling_included": true, "bare_ionisation_energy_eV": 6.39, "bare_electron_affinity_eV": 2.31}, "film": {"formula": "BaTiO3", "space_group": "P4mm", "lattice_lengths_A": [3.976, 3.976, 4.038], "face": "(100)", "cells_in_the_ending": 1, "outer_planes_before_relaxing": "TiO₂, BaO at 2.0 Å", "on_the_relaxed_bare_face": "each element's outermost atom lies at a depth of 0.0 Å for O, 0.1 Å for Ti and 1.9 Å for Ba", "note": "The lattice lengths are the unstrained crystal's, and the bare levels the strained film's.", "hse06_gap_eV": 3.28, "r2scan_rvv10_gap_without_spin_orbit_coupling_eV": 2.21, "spin_orbit_coupling_included": true, "bare_ionisation_energy_eV": 7.39, "bare_electron_affinity_eV": 4.11}, "fit": "5 cells of BaTiO₃(100) on 4 of BaHBr(001), with [012] along [100], in 81.6 Å² and 197 atoms; the film is strained by +1.6% and +0.1% in the plane and −0.2% along its normal", "values": {"valence_offset_eV": -1.19, "conduction_offset_eV": -1.98, "work_of_separation_J_per_m2": 0.35, "shortest_distance_across_A": 2.81, "interface_dipole_eV": -0.18, "alignment": "staggered (type II), with the lower conduction edge in BaTiO₃ and the higher valence edge in BaHBr"}, "standard_errors": {}, "definitions": {"valence_offset_eV": "The film's valence edge less the substrate's.", "conduction_offset_eV": "The film's conduction edge less the substrate's.", "work_of_separation_J_per_m2": "The energy to part the interface into two relaxed slabs, with the film still strained.", "shortest_distance_across_A": "The shortest distance between an atom of the substrate and one of the film.", "interface_dipole_eV": "How far joining raises the film's levels against the substrate's, from where a common vacuum level puts them."}, "search": ["the learned potential PET-MAD, with D3's dispersion, relaxed 32 placings of 2 pairs of endings, and has a work of separation of 0.47 J/m² for this one", "BaHBr ends, before relaxing and in one cell of its face, in Br, Ba at 1.1 Å, H₂ at 2.5 Å", "BaTiO₃ ends, before relaxing and in one cell of its face, in TiO₂, BaO at 2.0 Å"], "other_endings": ["in the same DFT with BaTiO₃ ending in BaO, TiO₂ at 2.0 Å, which ranks 0.11 J/m² behind: valence offset +2.14 eV, conduction offset +1.35 eV, dipole −0.33 eV and work of separation 0.24 J/m², with a bare ionisation energy of 3.91 eV for BaTiO₃ and Ba–Br nearest across (its joined cell's furthest atom, of Ba, moved 0.14 Å)"], "bonding": "shortest distance across 2.81 Å (Ti–Br, the film's atom first); contacts within 1.17 times their covalent radii and 0.7 Å of both atoms' shortest: Ti–Br 4.9 per nm² at 2.81–3.13 Å, O–Ba 1.2 per nm² at 2.94 Å, Ti–Ba 1.2 per nm² at 3.98 Å", "structure": {"cell_A": [[9.036, 0.0, 0.0], [0.0, 9.036, 0.0], [0.0, 0.0, 53.76]], "symbols": "Br Ba H H Ba Br Br Ba H H Ba Br Br Ba H H Ba Br Br Ba H H Ba Br Br Ba H H Ba Br Br Ba H H Ba Br Br Ba H H Ba Br Br Ba H H Ba Br Br Ba H H Ba Br Br Ba H H Ba Br Br Ba H H Ba Br Br Ba H H Ba Br Ba O Ti O O Ba O Ti O O Ba O Ti O O Ba O Ti O O Ba O Ti O O Ba O Ti O O Ba O Ti O O Ba O Ti O O Ba O Ti O O Ba O Ti O O Ba O Ti O O Ba O Ti O O Ba O Ti O O Ba O Ti O O Ba O Ti O O Ba O Ti O O Ba O Ti O O Ba O Ti O O Ba O Ti O O Ba O Ti O O Ba O Ti O O Ba O Ti O O Ba O Ti O O Ba O Ti O O Ba O Ti O O", "substrate_atoms": 72, "positions_from_the_learned_potential_A": [[2.26, 0.0, 6.89], [0.0, 2.26, 8.07], [0.0, 9.04, 9.48], [2.25, 2.26, 9.48], [2.25, 0.0, 10.89], [0.0, 2.26, 11.98], [2.26, 0.0, 14.27], [0.0, 2.26, 15.37], [0.0, 0.0, 16.79], [2.26, 2.26, 16.79], [2.26, 0.0, 18.22], [0.0, 2.26, 19.32], [2.26, 0.0, 21.61], [9.02, 2.27, 22.75], [9.01, 0.03, 24.14], [2.27, 2.24, 24.04], [2.24, 0.01, 25.46], [0.15, 2.39, 26.42], [2.26, 4.52, 6.89], [0.0, 6.78, 8.07], [0.0, 4.52, 9.48], [2.25, 6.78, 9.48], [2.25, 4.52, 10.89], [0.0, 6.78, 11.98], [2.26, 4.52, 14.27], [0.0, 6.78, 15.37], [0.0, 4.52, 16.79], [2.26, 6.78, 16.79], [2.26, 4.52, 18.22], [0.0, 6.78, 19.32], [2.26, 4.52, 21.61], [8.99, 6.8, 22.75], [9.01, 4.55, 24.09], [2.24, 6.79, 24.07], [2.28, 4.53, 25.45], [9.03, 6.8, 26.4], [6.78, 0.0, 6.89], [4.52, 2.26, 8.07], [4.52, 9.04, 9.48], [6.77, 2.26, 9.48], [6.77, 0.0, 10.89], [4.52, 2.26, 11.98], [6.78, 0.0, 14.27], [4.52, 2.26, 15.37], [4.52, 0.0, 16.79], [6.78, 2.26, 16.79], [6.78, 0.0, 18.22], [4.52, 2.26, 19.32], [6.78, 0.0, 21.61], [4.55, 2.24, 22.77], [4.53, 8.97, 24.15], [6.8, 2.26, 24.18], [6.77, 0.03, 25.82], [4.45, 2.25, 26.33], [6.78, 4.52, 6.89], [4.52, 6.78, 8.07], [4.52, 4.52, 9.48], [6.77, 6.78, 9.48], [6.77, 4.52, 10.89], [4.52, 6.78, 11.98], [6.78, 4.52, 14.27], [4.52, 6.78, 15.37], [4.52, 4.52, 16.79], [6.78, 6.78, 16.79], [6.78, 4.52, 18.22], [4.52, 6.78, 19.32], [6.78, 4.52, 21.61], [4.54, 6.77, 22.74], [4.56, 4.51, 24.08], [6.75, 6.75, 24.17], [6.77, 4.5, 25.67], [4.45, 6.62, 26.49], [3.45, 2.63, 46.81], [0.76, 3.64, 46.87], [0.72, 3.49, 44.98], [8.01, 2.72, 44.97], [1.64, 1.83, 44.97], [3.45, 2.64, 42.94], [0.76, 3.64, 42.95], [0.71, 3.46, 40.99], [8.03, 2.76, 40.99], [1.64, 1.86, 40.99], [3.44, 2.64, 39.0], [0.77, 3.64, 39.0], [0.71, 3.46, 37.02], [8.03, 2.76, 37.02], [1.64, 1.86, 37.02], [3.44, 2.64, 35.04], [0.77, 3.64, 35.04], [0.69, 3.45, 33.09], [8.02, 2.74, 33.04], [1.62, 1.85, 33.08], [3.41, 2.7, 31.09], [0.83, 3.64, 31.13], [0.67, 3.41, 29.25], [8.05, 2.83, 29.26], [1.64, 1.85, 29.2], [8.87, 0.83, 46.81], [6.18, 1.83, 46.87], [6.14, 1.69, 44.98], [4.4, 0.91, 44.97], [7.06, 0.02, 44.97], [8.87, 0.84, 42.94], [6.19, 1.83, 42.95], [6.13, 1.65, 40.99], [4.42, 0.95, 40.99], [7.06, 0.05, 40.99], [8.86, 0.83, 39.0], [6.19, 1.83, 39.0], [6.13, 1.65, 37.02], [4.42, 0.95, 37.02], [7.06, 0.05, 37.02], [8.86, 0.83, 35.04], [6.19, 1.83, 35.04], [6.11, 1.66, 33.08], [4.42, 0.94, 33.06], [7.05, 0.06, 33.04], [8.79, 0.84, 30.98], [6.14, 1.81, 31.03], [5.89, 1.84, 29.15], [4.24, 0.99, 29.22], [6.84, 0.51, 28.48], [5.25, 8.05, 46.81], [2.57, 0.03, 46.87], [2.52, 8.92, 44.98], [0.79, 8.14, 44.97], [3.44, 7.25, 44.97], [5.25, 8.06, 42.94], [2.57, 0.02, 42.95], [2.51, 8.88, 40.99], [0.8, 8.18, 40.99], [3.44, 7.28, 40.99], [5.25, 8.06, 39.0], [2.57, 0.02, 39.0], [2.51, 8.88, 37.02], [0.8, 8.18, 37.02], [3.44, 7.28, 37.02], [5.25, 8.06, 35.04], [2.57, 0.02, 35.04], [2.51, 8.88, 33.13], [0.8, 8.14, 33.09], [3.47, 7.28, 33.05], [5.34, 8.07, 30.94], [2.51, 0.04, 31.17], [2.52, 8.96, 29.36], [0.8, 8.22, 29.1], [3.43, 7.36, 29.22], [1.64, 6.25, 46.81], [7.99, 7.25, 46.87], [7.95, 7.11, 44.98], [6.21, 6.33, 44.97], [8.87, 5.44, 44.97], [1.64, 6.26, 42.94], [7.99, 7.25, 42.95], [7.93, 7.07, 40.99], [6.22, 6.37, 40.99], [8.86, 5.47, 40.99], [1.64, 6.26, 39.0], [7.99, 7.25, 39.0], [7.93, 7.07, 37.02], [6.22, 6.37, 37.02], [8.86, 5.47, 37.02], [1.64, 6.26, 35.04], [7.99, 7.25, 35.04], [7.96, 7.08, 33.08], [6.23, 6.37, 33.03], [8.86, 5.48, 33.06], [1.69, 6.25, 31.08], [8.05, 7.26, 31.04], [8.21, 6.95, 29.15], [6.49, 6.51, 28.96], [9.03, 5.37, 29.17], [7.06, 4.44, 46.81], [4.38, 5.45, 46.87], [4.33, 5.3, 44.98], [2.59, 4.52, 44.97], [5.25, 3.64, 44.97], [7.06, 4.45, 42.94], [4.38, 5.44, 42.95], [4.32, 5.27, 40.99], [2.61, 4.56, 40.99], [5.25, 3.67, 40.99], [7.06, 4.45, 39.0], [4.38, 5.44, 39.0], [4.32, 5.27, 37.02], [2.61, 4.56, 37.02], [5.25, 3.67, 37.02], [7.06, 4.45, 35.04], [4.38, 5.44, 35.04], [4.34, 5.3, 33.11], [2.65, 4.57, 33.07], [5.26, 3.69, 33.05], [7.04, 4.49, 31.02], [4.39, 5.43, 31.0], [4.27, 5.34, 29.12], [2.68, 4.59, 28.91], [5.33, 3.79, 28.95]], "relaxed_positions_A": [[2.26, 0.0, 6.89], [0.0, 2.26, 8.07], [0.0, 9.04, 9.48], [2.25, 2.26, 9.48], [2.25, 0.0, 10.89], [0.0, 2.26, 11.98], [2.26, 0.0, 14.27], [0.0, 2.26, 15.37], [0.0, 0.0, 16.79], [2.26, 2.26, 16.79], [2.26, 0.0, 18.22], [0.0, 2.26, 19.32], [2.26, 0.0, 21.61], [9.03, 2.27, 22.7], [9.01, 0.04, 24.14], [2.28, 2.24, 24.05], [2.25, 0.01, 25.43], [0.13, 2.41, 26.47], [2.26, 4.52, 6.89], [0.0, 6.78, 8.07], [0.0, 4.52, 9.48], [2.25, 6.78, 9.48], [2.25, 4.52, 10.89], [0.0, 6.78, 11.98], [2.26, 4.52, 14.27], [0.0, 6.78, 15.37], [0.0, 4.52, 16.79], [2.26, 6.78, 16.79], [2.26, 4.52, 18.22], [0.0, 6.78, 19.32], [2.26, 4.52, 21.61], [9.0, 6.8, 22.69], [9.02, 4.57, 24.08], [2.24, 6.8, 24.09], [2.28, 4.52, 25.43], [8.99, 6.81, 26.48], [6.78, 0.0, 6.89], [4.52, 2.26, 8.07], [4.52, 9.04, 9.48], [6.77, 2.26, 9.48], [6.77, 0.0, 10.89], [4.52, 2.26, 11.98], [6.78, 0.0, 14.27], [4.52, 2.26, 15.37], [4.52, 0.0, 16.79], [6.78, 2.26, 16.79], [6.78, 0.0, 18.22], [4.52, 2.26, 19.32], [6.78, 0.0, 21.61], [4.56, 2.24, 22.72], [4.54, 8.96, 24.15], [6.82, 2.24, 24.15], [6.77, 0.02, 25.72], [4.52, 2.24, 26.41], [6.78, 4.52, 6.89], [4.52, 6.78, 8.07], [4.52, 4.52, 9.48], [6.77, 6.78, 9.48], [6.77, 4.52, 10.89], [4.52, 6.78, 11.98], [6.78, 4.52, 14.27], [4.52, 6.78, 15.37], [4.52, 4.52, 16.79], [6.78, 6.78, 16.79], [6.78, 4.52, 18.22], [4.52, 6.78, 19.32], [6.78, 4.52, 21.61], [4.54, 6.77, 22.68], [4.55, 4.51, 24.06], [6.75, 6.78, 24.15], [6.78, 4.51, 25.56], [4.47, 6.58, 26.57], [3.44, 2.64, 46.85], [0.76, 3.65, 46.9], [0.71, 3.5, 45.02], [8.01, 2.73, 45.0], [1.63, 1.84, 45.01], [3.44, 2.65, 42.98], [0.76, 3.65, 42.98], [0.7, 3.47, 41.02], [8.02, 2.77, 41.02], [1.63, 1.87, 41.02], [3.44, 2.65, 39.04], [0.76, 3.65, 39.04], [0.7, 3.47, 37.05], [8.02, 2.77, 37.05], [1.63, 1.87, 37.05], [3.44, 2.65, 35.07], [0.76, 3.65, 35.07], [0.68, 3.45, 33.11], [8.01, 2.75, 33.08], [1.62, 1.86, 33.12], [3.4, 2.71, 31.11], [0.82, 3.65, 31.15], [0.65, 3.4, 29.26], [8.03, 2.82, 29.3], [1.63, 1.85, 29.25], [8.86, 0.84, 46.85], [6.18, 1.84, 46.9], [6.13, 1.7, 45.02], [4.39, 0.92, 45.0], [7.05, 0.03, 45.01], [8.86, 0.84, 42.98], [6.18, 1.84, 42.98], [6.12, 1.66, 41.02], [4.41, 0.96, 41.02], [7.05, 0.06, 41.02], [8.86, 0.84, 39.04], [6.18, 1.84, 39.04], [6.12, 1.66, 37.05], [4.41, 0.96, 37.05], [7.05, 0.06, 37.05], [8.86, 0.84, 35.07], [6.18, 1.84, 35.07], [6.1, 1.66, 33.1], [4.4, 0.95, 33.1], [7.05, 0.07, 33.08], [8.78, 0.84, 31.01], [6.13, 1.82, 31.08], [5.9, 1.8, 29.18], [4.25, 0.98, 29.27], [6.86, 0.44, 28.63], [5.25, 8.06, 46.85], [2.56, 0.04, 46.9], [2.52, 8.93, 45.02], [0.78, 8.15, 45.0], [3.44, 7.26, 45.01], [5.25, 8.07, 42.98], [2.56, 0.03, 42.98], [2.51, 8.89, 41.02], [0.79, 8.19, 41.02], [3.44, 7.29, 41.02], [5.24, 8.07, 39.04], [2.57, 0.03, 39.04], [2.51, 8.89, 37.05], [0.79, 8.19, 37.05], [3.44, 7.29, 37.05], [5.24, 8.07, 35.07], [2.57, 0.03, 35.07], [2.5, 8.88, 33.15], [0.79, 8.15, 33.13], [3.46, 7.29, 33.09], [5.34, 8.07, 30.97], [2.51, 0.05, 31.21], [2.52, 8.95, 29.39], [0.8, 8.22, 29.17], [3.42, 7.37, 29.28], [1.63, 6.26, 46.85], [7.98, 7.26, 46.9], [7.94, 7.12, 45.02], [6.2, 6.34, 45.0], [8.86, 5.45, 45.01], [1.63, 6.27, 42.98], [7.99, 7.26, 42.98], [7.93, 7.08, 41.02], [6.22, 6.38, 41.02], [8.86, 5.48, 41.02], [1.63, 6.27, 39.04], [7.99, 7.26, 39.04], [7.93, 7.08, 37.05], [6.22, 6.38, 37.05], [8.86, 5.48, 37.05], [1.63, 6.27, 35.07], [7.99, 7.26, 35.07], [7.95, 7.08, 33.09], [6.22, 6.38, 33.08], [8.85, 5.48, 33.1], [1.68, 6.25, 31.1], [8.05, 7.27, 31.09], [8.18, 6.95, 29.16], [6.46, 6.49, 29.04], [9.0, 5.37, 29.22], [7.05, 4.45, 46.85], [4.37, 5.46, 46.9], [4.32, 5.31, 45.02], [2.59, 4.53, 45.0], [5.24, 3.65, 45.01], [7.05, 4.46, 42.98], [4.37, 5.45, 42.98], [4.31, 5.28, 41.02], [2.6, 4.57, 41.02], [5.24, 3.68, 41.02], [7.05, 4.46, 39.04], [4.37, 5.45, 39.04], [4.31, 5.28, 37.05], [2.6, 4.57, 37.05], [5.24, 3.68, 37.05], [7.05, 4.46, 35.07], [4.37, 5.45, 35.07], [4.33, 5.3, 33.12], [2.63, 4.58, 33.11], [5.25, 3.69, 33.09], [7.03, 4.49, 31.05], [4.38, 5.45, 31.05], [4.26, 5.33, 29.15], [2.67, 4.6, 28.97], [5.3, 3.8, 29.04]], "largest_force_eV_per_A": 0.061}, "notes_on_the_results": {"warnings": ["In the slab of BaTiO₃, the elements' potentials have shifted from the bulk's by amounts that differ by 0.30 eV, and their mean places its edges."]}, "run_times": ["structure search with the learned potential PET-MAD and D3 (197 atoms): 419 s on 16 vCPUs (AMD EPYC).", "r²SCAN+rVV10 potentials and edges of a bulk crystal in our DFT code, 2 runs (5 to 6 atoms): 4 to 7 s each on 16 vCPUs (AMD EPYC, Intel Xeon).", "HSE06 band edges of a bulk crystal in our DFT code, 2 runs (5 to 6 atoms): 5 to 14 s each on 16 vCPUs (AMD EPYC, Intel Xeon).", "r²SCAN+rVV10 relaxation of a slab in our DFT code, 5 runs (72 to 197 atoms): 62 to 546 s each on 16 vCPUs (AMD EPYC, Intel Xeon).", "r²SCAN+rVV10 single point of a slab in our DFT code, 2 runs (197 atoms): 235 to 370 s each on 60 vCPUs (AMD EPYC, Intel Xeon).", "r²SCAN+rVV10 single point of a slab in our DFT code, 3 runs (72 to 125 atoms): 109 to 276 s each on 16 vCPUs (AMD EPYC, Intel Xeon)."]}